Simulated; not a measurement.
{"formula": "BaGa4Sb2O12", "space_group": "I4/m", "property": "band gap", "method": {"name": "HSE06, without phonons or spin–orbit coupling, but for the values that name the coupling", "program": "dft", "known_error": "In our tests on crystals other than halides to which it gave 4 to 6 eV, HSE06 missed 14 measured band gaps by 0.4 eV on average, nearly always too narrow, and 28 edges of absorption by as much, either way."}, "notes": ["The change that spin–orbit coupling makes to the gap is from HSE06 made self-consistent with it."], "values": {"band_gap_eV": 4.52, "gap_type": "direct", "valence_top_at": "Γ", "conduction_bottom_at": "Γ", "least_direct_gap_eV": 4.52, "band_gap_with_spin_orbit_eV": 4.52, "least_direct_gap_with_spin_orbit_eV": 4.52}, "structure": {"cell": {"a": 10.071, "c": 9.047}, "sites": [["Ba", "4e", 0, 0, 0.2174], ["Ga", "16i", 0.1496, 0.3361, 0.1656], ["Sb", "8h", 0.166, 0.6511, 0], ["O", "8h", 0.1516, 0.197, 0], ["O", "8h", 0.1592, 0.4576, 0], ["O", "16i", 0.0411, 0.6695, 0.168], ["O", "16i", 0.1533, 0.2012, 0.3351]], "relaxed_in": "r²SCAN", "starting_structure": "a guess, made by putting other elements into another crystal's structure, and relaxing or resizing it with learned potentials"}, "ground_state": {"method": "r²SCAN", "program": "dft", "energy_above_hull_meV_per_atom": 0, "band_gap_eV": 3.43, "band_gap_with_spin_orbit_eV": 3.44, "magnetic_order": "none"}, "run_times": {"this_property": ["HSE06 single point with band energies (38 atoms, 16 k-points, bands at 2 k-points): 75 s on 16 vCPUs (AMD EPYC).", "HSE06 single point (38 atoms, 2×2×2 k-mesh): 14 s on 16 vCPUs (AMD EPYC).", "HSE06+SOC single point (38 atoms, 2×2×2 k-mesh): 64 s on 32 vCPUs (AMD EPYC).", "Together these used 58 vCPU-minutes."]}}